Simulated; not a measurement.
{"formula": "CsRb2AuO2", "space_group": "Pnma", "property": "Bader charges", "method": {"name": "r²SCAN+rVV10, with Bader's analysis of the density", "program": "our DFT code", "known_error": "In our tests on over 100 crystals, our DFT code's and VASP's mean charges of an element differed by 0.01 e in the median, and by about 0.3 e at most, in perchlorates, where our DFT code's match a calculation with all the electrons."}, "notes": ["A Bader charge is not an oxidation state: in a salt it's usually smaller, and in an alloy it also counts how the atoms share the space.", "Our own script averages the atoms' charges, and gives any maximum of the density on a bond between two like atoms of a non-metal or metalloid to those atoms.", "The values leave out spin–orbit coupling.", "The remaining notes are on the crystal's structure and ground state.", "In our tests on compounds of Rh, Ir, Pd, Pt or Au with oxygen or a halogen, the gap in r²SCAN+rVV10 was typically 30 to 50% narrower than HSE06's, which may itself be too wide.", "With spin–orbit coupling a gap in r²SCAN+rVV10 is usually too narrow, so it needn't be nearer the real one than the gap without."], "values": {"mean_charges_e": {"Cs": 0.79, "Rb": 0.79, "Au": 0.06, "O": -1.22}, "mean_basin_volumes_Å3": {"Cs": 35.2, "Rb": 25.5, "Au": 32.9, "O": 16.3}}, "structure": {"cell": {"a": 12.734, "b": 7.554, "c": 6.307}, "sites": [["Cs", "4c", 0.0997, 0.25, 0.1964], ["Rb", "8d", 0.1379, 0.0002, 0.6683], ["Au", "4c", 0.3783, 0.25, 0.6899], ["O", "4c", 0.2724, 0.25, 0.4549], ["O", "4c", 0.4805, 0.25, 0.9309]], "relaxed_in": "r²SCAN+rVV10", "starting_structure": "a guess, made by putting other elements into another crystal's structure, and relaxing or resizing it with learned potentials"}, "ground_state": {"method": "r²SCAN+rVV10", "program": "our DFT code", "energy_above_hull_meV_per_atom": 0, "magnetic_order": "none"}, "run_times": {"this_property": ["Our DFT code, r²SCAN+rVV10 single point with Bader charges (24 atoms, 90 k-points): 27 s on 16 vCPUs (Intel Xeon)."]}}